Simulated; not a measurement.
{"material": "amorphous Si₆₄Y₃₆ oxide", "family": "silicate, aluminate and oxynitride glasses", "design": {"Al": 0, "Mg": 0, "Sr": 0, "La": 0, "Y": 36, "Sc": 0, "Ta": 0, "Ti": 0, "nitrogen": 0}, "nominal_atomic_percent": {"Si": 22.7, "Y": 12.77, "O": 64.54}, "method": "One small cell of this glass, which a learned potential quenched from the melt. r²SCAN in the DFT code relaxed the atoms without spin, in a cell whose volume the potential had set, and HSE06 was run on the result. A gap lies between a cell's highest filled and lowest empty levels at Γ, so tail and defect states count. The formation energy is from the elements' crystals and O₂ and N₂ molecules, with no correction. The quench is many orders of magnitude faster than any real melt's, and the glass has no hydrogen or pores, so a deposited film may be denser or lighter. This composition may crystallise or unmix when it is really melted.", "check_against_measurements": "None of these values has been checked against measurements.", "atoms_in_the_cell": {"O": 51, "Si": 18, "Y": 10}, "shows_crystalline_order": false, "formation_energy_ev_per_atom": -3.222, "r2scan_gap_ev": 4.778, "hse06_gap_ev": 5.882, "relaxation": {"converged": true, "steps": 7, "energy_change_ev": -0.111, "largest_force_left_ev_per_angstrom": 0.037}, "structure_from_the_learned_potential": {"cubic_cell_side_angstrom": 10.38, "positions_angstrom": {"O": [[0.232, 10.169, 0.964], [8.464, 0.289, 7.878], [1.939, 6.357, 5.361], [3.724, 1.718, 5.917], [2.798, 8.828, 4.803], [2.416, 9.294, 2.189], [3.425, 0.607, 8.325], [8.853, 6.492, 8.776], [3.808, 6.581, 3.542], [7.633, 5.03, 5.293], [2.588, 3.845, 9.551], [0.878, 3.004, 4.685], [6.166, 9.214, 1.726], [1.625, 6.216, 8.84], [1.435, 2.298, 7.17], [1.263, 8.723, 8.037], [5.132, 5.693, 8.782], [6.229, 7.814, 9.93], [5.777, 10.336, 9.586], [0.091, 8.202, 2.702], [4.401, 0.122, 3.348], [8.541, 0.05, 2.638], [4.525, 7.289, 5.989], [7.884, 6.769, 3.293], [7.961, 0.128, 5.227], [5.641, 1.867, 8.059], [3.444, 3.273, 3.914], [0.245, 4.683, 6.524], [8.209, 4.089, 2.805], [7.834, 4.015, 8.481], [1.359, 8.018, 0.229], [9.873, 7.273, 5.857], [3.631, 7.932, 9.114], [7.05, 7.658, 6.836], [4.769, 4.04, 6.219], [6.621, 2.733, 0.86], [8.102, 9.873, 0.084], [5.284, 9.681, 6.939], [10.031, 5.405, 4.067], [10.261, 4.36, 9.675], [1.984, 0.78, 4.088], [5.812, 4.952, 2.146], [6.187, 8.659, 4.505], [1.65, 2.767, 2.228], [10.268, 10.069, 6.095], [9.328, 2.269, 6.3], [1.465, 5.195, 1.063], [4.337, 6.579, 0.866], [5.923, 2.388, 4.365], [9.163, 1.881, 0.665], [8.118, 4.924, 0.535]], "Si": [[4.597, 2.831, 5.109], [0.352, 5.946, 5.476], [5.013, 0.351, 8.169], [4.807, 6.937, 9.731], [3.253, 7.21, 4.932], [8.364, 5.342, 3.932], [8.745, 5.024, 9.375], [1.456, 4.94, 9.818], [2.026, 2.399, 3.733], [7.042, 4.108, 1.549], [9.116, 0.323, 1.157], [0.986, 8.848, 1.554], [2.965, 9.933, 3.54], [6.551, 9.276, 0.179], [0.369, 3.075, 6.241], [5.817, 8.377, 6.073], [8.965, 0.669, 6.366], [1.996, 7.791, 9.141]], "Y": [[3.579, 2.925, 7.876], [7.496, 1.898, 9.301], [10.178, 3.68, 1.604], [9.262, 8.33, 7.722], [6.474, 0.485, 3.572], [3.475, 4.894, 2.018], [2.046, 0.118, 6.64], [8.992, 8.646, 4.146], [6.479, 5.33, 7.07], [5.783, 7.243, 2.642]]}}, "structure_relaxed_by_dft": {"cubic_cell_side_angstrom": 10.38, "positions_angstrom": {"O": [[0.222, 10.118, 0.913], [8.485, 0.274, 7.868], [1.907, 6.349, 5.34], [3.677, 1.695, 5.939], [2.761, 8.842, 4.744], [2.483, 9.361, 2.11], [3.41, 0.581, 8.346], [8.854, 6.479, 8.749], [3.788, 6.576, 3.536], [7.599, 5.051, 5.249], [2.636, 3.897, 9.629], [0.919, 3.006, 4.719], [6.153, 9.263, 1.761], [1.653, 6.22, 8.826], [1.389, 2.289, 7.218], [1.261, 8.712, 8.034], [5.194, 5.707, 8.787], [6.229, 7.813, 10.006], [5.749, 10.327, 9.599], [0.217, 8.204, 2.716], [4.384, 0.209, 3.4], [8.585, 0.035, 2.656], [4.431, 7.301, 6.012], [7.906, 6.799, 3.265], [7.945, 0.047, 5.261], [5.63, 1.841, 8.054], [3.495, 3.252, 3.916], [0.212, 4.667, 6.518], [8.209, 4.095, 2.784], [7.872, 3.982, 8.485], [1.417, 7.989, 0.223], [9.852, 7.252, 5.857], [3.662, 7.93, 9.08], [6.971, 7.6, 6.838], [4.739, 3.997, 6.27], [6.629, 2.781, 0.812], [8.055, 9.947, 0.103], [5.28, 9.672, 6.951], [10.021, 5.401, 4.049], [10.291, 4.364, 9.661], [1.949, 0.796, 4.032], [5.829, 4.983, 2.133], [6.094, 8.636, 4.509], [1.676, 2.866, 2.257], [10.276, 10.061, 6.08], [9.314, 2.246, 6.257], [1.434, 5.256, 1.069], [4.28, 6.561, 0.84], [5.951, 2.348, 4.466], [9.191, 1.879, 0.693], [8.153, 4.949, 0.522]], "Si": [[4.597, 2.789, 5.152], [0.327, 5.928, 5.468], [4.996, 0.333, 8.177], [4.818, 6.931, 9.733], [3.211, 7.223, 4.906], [8.35, 5.359, 3.904], [8.767, 5.017, 9.362], [1.476, 4.974, 9.837], [2.061, 2.419, 3.746], [7.052, 4.141, 1.522], [9.13, 0.324, 1.17], [1.055, 8.859, 1.524], [2.965, 9.977, 3.506], [6.524, 9.299, 0.212], [0.352, 3.053, 6.247], [5.758, 8.349, 6.082], [8.965, 0.644, 6.354], [2.032, 7.79, 9.121]], "Y": [[3.553, 2.9, 7.914], [7.483, 1.871, 9.313], [10.186, 3.712, 1.593], [9.27, 8.32, 7.702], [6.467, 0.453, 3.627], [3.458, 4.865, 1.99], [2.051, 0.111, 6.636], [9.079, 8.664, 4.105], [6.484, 5.292, 7.063], [5.77, 7.258, 2.628]]}}, "run_times": ["a learned potential's quench at 7 K/ps in LAMMPS, 4 melts to a run, 4 runs (398 to 403 atoms): 4,056 to 4,305 s each on 4 vCPUs (AMD EPYC).", "a learned potential's quench of 6 small cells in LAMMPS (79 atoms): 185 s on 4 vCPUs (AMD EPYC).", "r²SCAN relaxation, 6 runs (79 atoms): 22 to 35 s each on 16 vCPUs (AMD EPYC).", "r²SCAN single point, 6 runs (79 atoms): 5 to 9 s each on 16 vCPUs (AMD EPYC, Intel Xeon).", "HSE06 single point, 6 runs (79 atoms): 10 to 32 s each on 16 vCPUs (AMD EPYC, Intel Xeon)."]}